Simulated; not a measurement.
{"material": "P4₂/mnm MgF₂(101) on R3m InSe(0001)", "family": "junctions of semiconductors and insulators", "design": {"substrate": "InSe R3m", "film": "MgF2", "fit": 1}, "method": "One abrupt interface between two stoichiometric slabs in vacuum, at 0 K, with the film strained to the substrate. Each crystal was relaxed beforehand in r²SCAN+rVV10 in VASP. The learned potential PET-MAD ranked its faces and endings, and with D3 chose the arrangement, and but for a ferromagnet set the film's thinning and inner displacements and each slab's far face, which DFT holds as they are. r²SCAN+rVV10 in our DFT code (PAW, 480 eV, dipole correction) relaxed up to 6 Å on each side of the interface, and the same atoms of each slab alone, for up to three pairs of endings. The values are those of the pair with the highest work of separation less what its two cuts cost in the potential. Band edges are those of the unstrained bulk crystals in HSE06, plus any spin–orbit shift from r²SCAN in VASP, lined up by the atoms' potentials in each slab's middle, and followed to the interface along any field there.", "check_against_measurements": {"summary": "The valence offsets were compared with published measurements on 103 pairs, whatever face was measured, and the conduction offsets on 40, many of them derived from measured gaps. They were 0.91 and 0.93 eV off (root mean square). Half of the valence offsets were within 0.38 eV, but 19 missed by over 1 eV, and the worst by 3.9 eV. Sorted afterwards, those with a face that is said to be made neutral by a partly filled plane, or with a warning of a field, did no better than predicting no change, and those with a gap of over 6 eV were about 1.2 eV off. The work and the dipole are unchecked. About a fifth of the library was added after this comparison: most of its magnets, ordered alloys and semimetals, every crystal of over 24 atoms, and those with Pr, Nd or a noble gas.", "properties": {"valence offset": {"bar": "missed, with a mean error in a change of 0.92 eV, against a bar of 0.35 and 1.76 for predicting no change", "least_change_taken_as_resolved": "0.95 eV"}, "conduction offset": {"bar": "missed, with a mean error in a change of 0.70 eV, against a bar of 0.35 and 1.42 for predicting no change", "least_change_taken_as_resolved": "0.95 eV"}}}, "known_limit": "Our DFT code often warns that a k-mesh, which is shifted off Γ, lacks the crystal's symmetry. For 107 bulk crystals with that warning, the HSE06 gaps were within 0.1 eV of VASP's. Its effect on the slabs is untested.", "warnings": ["Nothing tests whether the two crystals would react, or whether this interface could be grown. Other faces, endings or oxygen contents can give very different values."], "substrate": {"formula": "InSe", "space_group": "R3m", "lattice_lengths_A": [4.022, 4.022, 25.297], "face": "(0001)", "cells_in_the_ending": 1, "outer_planes_before_relaxing": "Se, In at 1.3 Å", "hse06_gap_eV": 1.12, "spin_orbit_coupling_included": true, "bare_ionisation_energy_eV": 5.68, "bare_electron_affinity_eV": 4.55}, "film": {"formula": "MgF2", "space_group": "P4_2/mnm", "lattice_lengths_A": [4.586, 4.586, 3.027], "face": "(101)", "cells_in_the_ending": 1, "outer_planes_before_relaxing": "F₂, Mg₂ at 0.8 Å, F₂ at 1.5 Å, F₂ at 2.5 Å", "hse06_gap_eV": 9.63, "spin_orbit_coupling_included": false, "bare_ionisation_energy_eV": 10.66, "bare_electron_affinity_eV": 1.03}, "fit": "4 cells of MgF₂(101) on 7 of InSe(0001), with [1-2-1] along [41-50], in 98.1 Å² and 276 atoms; the film is strained by +0.5% and −3.2% in the plane and +1.1% along its normal", "values": {"valence_offset_eV": -4.66, "conduction_offset_eV": 3.85, "work_of_separation_J_per_m2": 0.23, "shortest_distance_across_A": 2.99, "interface_dipole_eV": 0.32, "alignment": "straddling (type I), with the lower conduction edge in InSe and the higher valence edge in InSe"}, "standard_errors": {}, "definitions": {"valence_offset_eV": "The film's valence edge less the substrate's.", "conduction_offset_eV": "The film's conduction edge less the substrate's.", "work_of_separation_J_per_m2": "The energy to part the interface into two relaxed slabs, with the film still strained.", "shortest_distance_across_A": "The shortest distance between an atom of the substrate and one of the film.", "interface_dipole_eV": "How far joining raises the film's levels against the substrate's, from where a common vacuum level puts them."}, "search": ["the learned potential PET-MAD, with D3's dispersion, relaxed 32 placings, and has a work of separation of 0.25 J/m² for this one", "InSe ends, before relaxing and in one cell of its face, in Se, In at 1.3 Å", "MgF₂ ends, before relaxing and in one cell of its face, in F₂, Mg₂ at 0.8 Å, F₂ at 1.5 Å, F₂ at 2.5 Å"], "other_endings": [], "bonding": "shortest distance across 2.99 Å (F–Se, the film's atom first); contacts within 1.17 times their covalent radii and 0.7 Å of both atoms' shortest: none", "structure": {"cell_A": [[-2.011, 10.449, 0.0], [-8.044, -6.966, 0.0], [0.0, 0.0, 57.6]], "symbols": "Se In In Se Se In In Se Se In In Se Se In In Se Se In In Se Se In In Se Se In In Se Se In In Se Se In In Se Se In In Se Se In In Se Se In In Se Se In In Se Se In In Se Se In In Se Se In In Se Se In In Se Se In In Se Se In In Se Se In In Se Se In In Se F F Mg Mg F F F F Mg Mg F F F F Mg Mg F F F F Mg Mg F F F F Mg Mg F F F F Mg Mg F F F F Mg Mg F F F F Mg Mg F F F F Mg Mg F F F F Mg Mg F F F F Mg Mg F F F F Mg Mg F F F F Mg Mg F F F F Mg Mg F F F F Mg Mg F F F F Mg Mg F F F F Mg Mg F F F F Mg Mg F F F F Mg Mg F F F F Mg Mg F F F F Mg Mg F F F F Mg Mg F F F F Mg Mg F F F F Mg Mg F F F F Mg Mg F F F F Mg Mg F F F F Mg Mg F F F F Mg Mg F F F F Mg Mg F F F F Mg Mg F F F F Mg Mg F F F F Mg Mg F F", "substrate_atoms": 84, "positions_from_the_learned_potential_A": [[-4.02, 0.01, 6.7], [-6.03, -1.15, 7.97], [-6.03, -1.16, 10.76], [-4.02, 6.97, 12.04], [-6.03, -1.16, 15.14], [-4.02, -2.32, 16.41], [-4.02, -2.32, 19.2], [-6.03, -1.16, 20.47], [-4.02, -2.32, 23.57], [-6.04, -3.49, 24.86], [-8.06, -0.01, 27.69], [-4.0, -2.35, 28.84], [-6.03, 3.49, 6.7], [-8.04, 2.33, 7.97], [-8.04, 2.32, 10.76], [-4.02, 0.0, 12.04], [-8.04, 2.32, 15.14], [-6.03, 1.16, 16.41], [-6.03, 1.16, 19.2], [-8.04, 2.32, 20.47], [-6.03, 1.16, 23.57], [-8.04, 0.0, 24.86], [-0.02, 0.01, 27.67], [-6.0, 1.12, 28.9], [-2.01, 3.49, 6.7], [-4.02, 2.33, 7.97], [-4.02, 2.32, 10.76], [-0.0, 0.0, 12.04], [-4.02, 2.32, 15.14], [-2.01, 1.16, 16.41], [-2.01, 1.16, 19.2], [-4.02, 2.32, 20.47], [-2.01, 1.16, 23.57], [-4.02, 0.0, 24.83], [-6.05, 3.44, 27.64], [-2.05, 1.2, 28.87], [-4.02, 6.97, 6.7], [-6.03, 5.81, 7.97], [-6.03, 5.81, 10.76], [-2.01, 3.48, 12.04], [-6.03, 5.81, 15.14], [-4.02, 4.64, 16.41], [-4.02, 4.64, 19.2], [-6.03, 5.81, 20.47], [-4.02, 4.64, 23.57], [-6.04, 3.48, 24.84], [-6.05, -3.52, 27.67], [-4.04, 4.66, 28.81], [-6.03, -3.48, 6.7], [-8.04, -4.64, 7.97], [-8.04, -4.64, 10.76], [-6.03, 3.48, 12.04], [-8.04, -4.64, 15.14], [-8.04, 4.64, 16.41], [-8.04, 4.64, 19.2], [-8.04, -4.64, 20.47], [-8.04, 4.64, 23.57], [-8.04, -6.96, 24.86], [-2.01, 3.5, 27.61], [-8.04, 4.61, 28.95], [-8.04, 0.01, 6.7], [-2.01, 5.81, 7.97], [-2.01, 5.81, 10.76], [-6.03, -3.48, 12.04], [-2.01, 5.81, 15.14], [-8.04, -2.32, 16.41], [-8.04, -2.32, 19.2], [-2.01, 5.81, 20.47], [-8.04, -2.32, 23.57], [-2.01, 3.49, 24.83], [-4.01, 6.97, 27.58], [-8.06, -2.34, 28.95], [-8.04, -6.96, 6.7], [-2.01, -1.15, 7.97], [-2.01, -1.16, 10.76], [-8.04, 0.0, 12.04], [-2.01, -1.16, 15.14], [-2.01, 8.13, 16.41], [-2.01, 8.13, 19.2], [-2.01, -1.16, 20.47], [-2.01, 8.13, 23.57], [-4.02, 6.97, 24.81], [-4.02, -0.02, 27.6], [-2.04, 8.14, 28.92], [-3.12, 7.82, 50.9], [-9.53, 3.03, 50.9], [-6.84, -5.85, 50.11], [-9.52, 1.3, 50.11], [-7.64, 1.61, 49.44], [-1.24, 6.41, 49.44], [-1.89, 8.9, 48.31], [-8.29, 4.09, 48.31], [-1.64, -1.16, 47.59], [-8.15, 2.3, 47.59], [-6.39, 2.67, 46.81], [-8.05, 0.53, 46.81], [-8.71, 3.03, 45.81], [-3.0, 8.63, 45.81], [-0.41, -0.12, 45.03], [-6.94, 3.37, 45.02], [-9.2, 0.22, 44.24], [-6.86, 1.59, 44.24], [-7.49, 4.09, 43.26], [-9.82, 2.72, 43.26], [-7.23, -6.02, 42.47], [-1.7, 7.91, 42.47], [-7.98, 1.28, 41.69], [-1.62, 6.13, 41.69], [-2.25, 8.63, 40.7], [-8.6, 3.78, 40.7], [-1.99, -1.48, 39.92], [-8.52, 2.0, 39.92], [-6.76, 2.34, 39.14], [-8.44, 0.22, 39.14], [-9.07, 2.72, 38.15], [-3.36, 8.32, 38.15], [-0.77, -0.43, 37.37], [-7.3, 3.06, 37.37], [-1.51, 6.93, 36.6], [-7.17, 1.27, 36.6], [-7.84, 3.73, 35.56], [-2.2, 9.39, 35.56], [-7.57, -6.34, 34.8], [-2.06, 7.61, 34.82], [-8.33, 1.05, 34.1], [-5.91, 2.33, 34.1], [-2.57, 8.24, 32.96], [-9.02, 3.52, 32.94], [-6.38, -5.14, 32.24], [-8.77, 1.66, 32.29], [-7.13, 2.18, 31.54], [-8.65, -0.09, 31.52], [-7.14, 4.33, 50.9], [-5.51, 6.52, 50.9], [-2.82, -2.37, 50.11], [-5.5, 4.78, 50.11], [-3.62, 5.09, 49.44], [-5.26, 2.92, 49.44], [-5.91, 5.41, 48.31], [-4.27, 7.58, 48.31], [-5.66, -4.64, 47.59], [-4.13, 5.78, 47.59], [-2.37, 6.16, 46.81], [-4.03, 4.01, 46.81], [-4.69, 6.51, 45.81], [-7.02, 5.15, 45.81], [-4.43, -3.6, 45.03], [-2.92, 6.85, 45.02], [-5.17, 3.71, 44.24], [-2.84, 5.07, 44.24], [-3.47, 7.57, 43.26], [-5.8, 6.21, 43.26], [-3.21, -2.54, 42.47], [-5.72, 4.43, 42.47], [-3.95, 4.76, 41.69], [-5.64, 2.64, 41.69], [-6.27, 5.14, 40.7], [-4.58, 7.26, 40.7], [-6.01, -4.97, 39.92], [-4.5, 5.48, 39.92], [-2.73, 5.82, 39.14], [-4.42, 3.7, 39.14], [-5.05, 6.2, 38.15], [-7.38, 4.84, 38.15], [-4.79, -3.91, 37.37], [-3.28, 6.54, 37.37], [-5.53, 3.44, 36.59], [-3.14, 4.75, 36.6], [-3.82, 7.19, 35.56], [-6.22, 5.91, 35.57], [-3.55, -2.86, 34.82], [-6.09, 4.13, 34.8], [-4.3, 4.53, 34.1], [-1.88, 5.81, 34.1], [-6.59, 4.81, 32.93], [-4.99, 7.0, 32.94], [-2.35, -1.66, 32.33], [-4.71, 5.13, 32.3], [-3.05, 5.64, 31.55], [-4.68, 3.39, 31.53], [-8.15, -2.63, 50.9], [-6.52, -0.45, 50.9], [-5.84, 1.11, 50.11], [-6.5, -2.18, 50.11], [-4.63, -1.87, 49.44], [-6.27, -4.04, 49.44], [-6.92, -1.55, 48.31], [-5.27, 0.61, 48.31], [-8.68, -1.16, 47.59], [-5.13, -1.19, 47.59], [-3.37, -0.81, 46.81], [-5.04, -2.96, 46.81], [-5.69, -0.45, 45.81], [-8.03, -1.82, 45.81], [-7.44, -0.12, 45.03], [-3.92, -0.11, 45.02], [-6.18, -3.26, 44.24], [-3.84, -1.9, 44.24], [-4.47, 0.6, 43.26], [-6.81, -0.76, 43.26], [-6.22, 0.94, 42.47], [-6.73, -2.54, 42.47], [-4.96, -2.2, 41.69], [-6.65, -4.32, 41.69], [-7.27, -1.82, 40.7], [-5.59, 0.3, 40.7], [-9.03, -1.48, 39.92], [-5.51, -1.48, 39.92], [-3.74, -1.15, 39.14], [-5.43, -3.27, 39.14], [-6.05, -0.77, 38.15], [-8.39, -2.13, 38.15], [-7.81, -0.43, 37.37], [-4.29, -0.43, 37.37], [-6.54, -3.53, 36.59], [-4.15, -2.22, 36.6], [-4.83, 0.24, 35.56], [-7.22, -1.06, 35.57], [-6.57, 0.63, 34.81], [-7.09, -2.84, 34.81], [-5.3, -2.44, 34.11], [-2.88, -1.16, 34.13], [-7.59, -2.18, 32.96], [-6.02, 0.04, 32.95], [-5.39, 1.82, 32.28], [-5.74, -1.81, 32.32], [-4.08, -1.28, 31.62], [-5.7, -3.53, 31.49], [-4.12, 0.85, 50.9], [-2.5, 3.03, 50.9], [-1.81, 4.6, 50.11], [-2.48, 1.3, 50.11], [-0.61, 1.61, 49.44], [-2.25, -0.56, 49.44], [-2.89, 1.93, 48.31], [-1.25, 4.09, 48.31], [-4.65, 2.32, 47.59], [-1.11, 2.3, 47.59], [-7.4, -4.29, 46.81], [-1.01, 0.53, 46.81], [-1.67, 3.03, 45.81], [-4.0, 1.67, 45.81], [-3.42, 3.37, 45.03], [-7.95, -3.6, 45.02], [-2.16, 0.22, 44.24], [-7.87, -5.38, 44.24], [-8.49, -2.88, 43.26], [-2.78, 2.72, 43.26], [-2.2, 4.42, 42.47], [-2.7, 0.94, 42.47], [-0.94, 1.28, 41.69], [-2.62, -0.84, 41.69], [-3.25, 1.66, 40.7], [-1.56, 3.78, 40.7], [-5.0, 2.0, 39.92], [-1.48, 2.0, 39.92], [-7.76, -4.63, 39.14], [-1.4, 0.22, 39.14], [-2.03, 2.72, 38.15], [-4.37, 1.35, 38.15], [-3.78, 3.06, 37.37], [-8.31, -3.91, 37.37], [-2.52, -0.03, 36.6], [-8.17, -5.7, 36.59], [-0.8, 3.72, 35.56], [-3.2, 2.43, 35.56], [-2.54, 4.1, 34.8], [-3.07, 0.65, 34.8], [-1.29, 1.06, 34.09], [-6.92, -4.63, 34.07], [-3.57, 1.3, 32.93], [-1.95, 3.51, 32.94], [-1.33, 5.31, 32.29], [-1.71, 1.64, 32.27], [-8.11, -4.84, 31.47], [-1.6, -0.14, 31.56]], "relaxed_positions_A": [[-4.02, 0.01, 6.7], [-6.03, -1.15, 7.97], [-6.03, -1.16, 10.76], [-4.02, 6.97, 12.04], [-6.03, -1.16, 15.14], [-4.02, -2.32, 16.41], [-4.02, -2.32, 19.2], [-6.03, -1.16, 20.47], [-4.02, -2.32, 23.57], [-6.04, -3.49, 24.86], [-8.06, -0.01, 27.68], [-4.0, -2.35, 28.83], [-6.03, 3.49, 6.7], [-8.04, 2.33, 7.97], [-8.04, 2.32, 10.76], [-4.02, 0.0, 12.04], [-8.04, 2.32, 15.14], [-6.03, 1.16, 16.41], [-6.03, 1.16, 19.2], [-8.04, 2.32, 20.47], [-6.03, 1.16, 23.57], [-8.05, 0.0, 24.86], [-0.02, 0.01, 27.66], [-6.0, 1.12, 28.9], [-2.01, 3.49, 6.7], [-4.02, 2.33, 7.97], [-4.02, 2.32, 10.76], [0.0, 0.0, 12.04], [-4.02, 2.32, 15.14], [-2.01, 1.16, 16.41], [-2.01, 1.16, 19.2], [-4.02, 2.32, 20.47], [-2.01, 1.16, 23.57], [-4.02, 0.0, 24.82], [-6.04, 3.45, 27.63], [-2.05, 1.21, 28.87], [-4.02, 6.97, 6.7], [-6.03, 5.81, 7.97], [-6.03, 5.81, 10.76], [-2.01, 3.48, 12.04], [-6.03, 5.81, 15.14], [-4.02, 4.64, 16.41], [-4.02, 4.64, 19.2], [-6.03, 5.81, 20.47], [-4.02, 4.64, 23.57], [-6.04, 3.48, 24.84], [-6.05, -3.52, 27.66], [-4.04, 4.67, 28.81], [-6.03, -3.48, 6.7], [-8.04, -4.64, 7.97], [-8.04, -4.64, 10.76], [-6.03, 3.48, 12.04], [-8.04, -4.64, 15.14], [-8.04, 4.64, 16.41], [-8.04, 4.64, 19.2], [-8.04, -4.64, 20.47], [-8.04, 4.64, 23.57], [-8.04, -6.96, 24.85], [-2.01, 3.51, 27.59], [-8.04, 4.61, 28.94], [-8.04, 0.01, 6.7], [-2.01, 5.81, 7.97], [-2.01, 5.81, 10.76], [-6.03, -3.48, 12.04], [-2.01, 5.81, 15.14], [-8.04, -2.32, 16.41], [-8.04, -2.32, 19.2], [-2.01, 5.81, 20.47], [-8.04, -2.32, 23.57], [-2.01, 3.49, 24.82], [-4.01, 6.97, 27.56], [-8.06, -2.33, 28.94], [-8.04, -6.96, 6.7], [-2.01, -1.15, 7.97], [-2.01, -1.16, 10.76], [-8.04, 0.0, 12.04], [-2.01, -1.16, 15.14], [-2.01, 8.13, 16.41], [-2.01, 8.13, 19.2], [-2.01, -1.16, 20.47], [-2.01, 8.13, 23.57], [-4.02, 6.97, 24.81], [-4.02, -0.02, 27.59], [-2.04, 8.15, 28.92], [-3.12, 7.81, 50.91], [-9.54, 3.03, 50.9], [-6.85, -5.86, 50.11], [-9.52, 1.29, 50.11], [-7.65, 1.6, 49.44], [-1.25, 6.4, 49.44], [-1.89, 8.89, 48.31], [-8.29, 4.09, 48.31], [-1.64, -1.17, 47.59], [-8.15, 2.29, 47.59], [-6.4, 2.67, 46.81], [-8.06, 0.52, 46.81], [-8.71, 3.02, 45.81], [-3.0, 8.63, 45.81], [-0.41, -0.12, 45.03], [-6.95, 3.36, 45.03], [-9.2, 0.22, 44.24], [-6.87, 1.58, 44.24], [-7.49, 4.08, 43.26], [-9.83, 2.72, 43.26], [-7.23, -6.03, 42.47], [-1.7, 7.9, 42.47], [-7.98, 1.27, 41.69], [-1.62, 6.12, 41.69], [-2.25, 8.62, 40.7], [-8.61, 3.77, 40.7], [-1.99, -1.49, 39.92], [-8.53, 1.99, 39.92], [-6.76, 2.33, 39.14], [-8.45, 0.21, 39.14], [-9.07, 2.71, 38.15], [-3.36, 8.31, 38.15], [-0.77, -0.44, 37.37], [-7.31, 3.05, 37.37], [-1.52, 6.92, 36.6], [-7.17, 1.26, 36.6], [-7.85, 3.72, 35.57], [-2.2, 9.39, 35.57], [-7.57, -6.34, 34.79], [-2.06, 7.6, 34.81], [-8.33, 1.06, 34.1], [-5.91, 2.33, 34.09], [-2.57, 8.25, 32.96], [-9.01, 3.52, 32.94], [-6.38, -5.14, 32.23], [-8.77, 1.66, 32.28], [-7.12, 2.19, 31.55], [-8.64, -0.09, 31.53], [-7.14, 4.33, 50.91], [-5.52, 6.51, 50.9], [-2.82, -2.38, 50.11], [-5.5, 4.78, 50.11], [-3.63, 5.09, 49.44], [-5.27, 2.92, 49.44], [-5.92, 5.41, 48.31], [-4.27, 7.57, 48.31], [-5.66, -4.65, 47.59], [-4.13, 5.77, 47.59], [-2.37, 6.15, 46.81], [-4.03, 4.0, 46.81], [-4.69, 6.51, 45.81], [-7.03, 5.14, 45.81], [-4.43, -3.61, 45.03], [-2.92, 6.84, 45.03], [-5.18, 3.7, 44.24], [-2.84, 5.06, 44.24], [-3.47, 7.56, 43.26], [-5.81, 6.2, 43.26], [-3.21, -2.55, 42.47], [-5.73, 4.42, 42.47], [-3.96, 4.76, 41.69], [-5.65, 2.64, 41.69], [-6.27, 5.14, 40.7], [-4.59, 7.26, 40.7], [-6.01, -4.98, 39.92], [-4.51, 5.48, 39.92], [-2.74, 5.81, 39.14], [-4.42, 3.69, 39.14], [-5.05, 6.19, 38.15], [-7.39, 4.83, 38.15], [-4.79, -3.92, 37.37], [-3.29, 6.53, 37.37], [-5.54, 3.44, 36.6], [-3.14, 4.74, 36.6], [-3.82, 7.2, 35.57], [-6.22, 5.9, 35.57], [-3.55, -2.87, 34.81], [-6.09, 4.13, 34.79], [-4.3, 4.53, 34.1], [-1.88, 5.8, 34.1], [-6.59, 4.81, 32.93], [-4.98, 6.99, 32.94], [-2.35, -1.67, 32.32], [-4.71, 5.14, 32.29], [-3.05, 5.64, 31.55], [-4.67, 3.38, 31.53], [-8.15, -2.64, 50.91], [-6.52, -0.46, 50.9], [-5.84, 1.11, 50.11], [-6.51, -2.19, 50.11], [-4.63, -1.88, 49.44], [-6.27, -4.05, 49.44], [-6.92, -1.56, 48.31], [-5.28, 0.6, 48.31], [-8.68, -1.17, 47.59], [-5.14, -1.19, 47.59], [-3.38, -0.82, 46.81], [-5.04, -2.96, 46.81], [-5.7, -0.46, 45.81], [-8.03, -1.82, 45.81], [-7.45, -0.12, 45.03], [-3.93, -0.12, 45.03], [-6.18, -3.27, 44.24], [-3.85, -1.9, 44.24], [-4.48, 0.6, 43.26], [-6.81, -0.77, 43.26], [-6.23, 0.93, 42.47], [-6.73, -2.55, 42.47], [-4.96, -2.21, 41.69], [-6.65, -4.33, 41.69], [-7.28, -1.83, 40.7], [-5.59, 0.29, 40.7], [-9.03, -1.49, 39.92], [-5.51, -1.49, 39.92], [-3.74, -1.15, 39.14], [-5.43, -3.27, 39.14], [-6.06, -0.77, 38.15], [-8.39, -2.14, 38.15], [-7.81, -0.44, 37.37], [-4.29, -0.43, 37.37], [-6.54, -3.53, 36.6], [-4.15, -2.22, 36.6], [-4.83, 0.24, 35.57], [-7.22, -1.06, 35.57], [-6.57, 0.63, 34.8], [-7.09, -2.85, 34.8], [-5.3, -2.44, 34.1], [-2.88, -1.16, 34.13], [-7.59, -2.17, 32.96], [-6.01, 0.04, 32.95], [-5.39, 1.81, 32.27], [-5.74, -1.81, 32.3], [-4.08, -1.27, 31.62], [-5.69, -3.54, 31.49], [-4.13, 0.84, 50.91], [-2.5, 3.03, 50.9], [-1.82, 4.59, 50.11], [-2.48, 1.29, 50.11], [-0.61, 1.6, 49.44], [-2.25, -0.57, 49.44], [-2.9, 1.92, 48.31], [-1.25, 4.09, 48.31], [-4.66, 2.32, 47.59], [-1.12, 2.29, 47.59], [-7.4, -4.3, 46.81], [-1.02, 0.52, 46.81], [-1.67, 3.02, 45.81], [-4.01, 1.66, 45.81], [-3.43, 3.36, 45.03], [-7.95, -3.6, 45.03], [-2.16, 0.22, 44.24], [-7.87, -5.39, 44.24], [-8.5, -2.89, 43.26], [-2.79, 2.72, 43.26], [-2.21, 4.42, 42.47], [-2.71, 0.94, 42.47], [-0.94, 1.27, 41.69], [-2.63, -0.85, 41.69], [-3.26, 1.65, 40.7], [-1.57, 3.77, 40.7], [-5.01, 1.99, 39.92], [-1.49, 1.99, 39.92], [-7.77, -4.64, 39.14], [-1.41, 0.21, 39.14], [-2.04, 2.71, 38.15], [-4.37, 1.35, 38.15], [-3.79, 3.05, 37.37], [-8.31, -3.92, 37.37], [-2.52, -0.04, 36.6], [-8.17, -5.71, 36.6], [-0.8, 3.71, 35.57], [-3.2, 2.42, 35.57], [-2.54, 4.1, 34.79], [-3.07, 0.65, 34.8], [-1.29, 1.06, 34.09], [-6.92, -4.64, 34.06], [-3.57, 1.3, 32.93], [-1.95, 3.51, 32.93], [-1.32, 5.31, 32.28], [-1.7, 1.64, 32.26], [-8.1, -4.83, 31.48], [-1.58, -0.14, 31.56]], "largest_force_eV_per_A": 0.054}, "run_times": ["structure search with the learned potential PET-MAD and D3 (276 atoms): 550 s on 16 vCPUs (AMD EPYC).", "r²SCAN+rVV10 potentials and edges of a bulk crystal in our DFT code, 2 runs (4 to 6 atoms): 3 to 8 s each on 16 vCPUs (AMD EPYC, Intel Xeon).", "HSE06 band edges of a bulk crystal in our DFT code, 2 runs (4 to 6 atoms): 5 to 13 s each on 16 vCPUs (AMD EPYC, Intel Xeon).", "r²SCAN+rVV10 relaxation of a slab in our DFT code, 3 runs (84 to 276 atoms): 74 to 419 s each on 16 vCPUs (AMD EPYC, Intel Xeon).", "r²SCAN+rVV10 single point of a slab in our DFT code, 3 runs (84 to 276 atoms): 44 to 211 s each on 16 vCPUs (AMD EPYC)."]}